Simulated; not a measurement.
{"formula": "Fr2ThF7", "space_group": "C2/c", "property": "Bader charges", "method": {"name": "r²SCAN, with Bader's analysis of the density", "program": "our DFT code", "known_error": "In our tests on over 100 crystals, our DFT code's and VASP's mean charges of an element differed by 0.01 e in the median, and by about 0.3 e at most, in perchlorates, where our DFT code's match a calculation with all the electrons."}, "notes": ["Sites are numbered by element in the order of the structure's list, and are given only where an element's atoms differ by 0.05 e or more.", "A Bader charge is not an oxidation state: in a salt it's usually smaller, and in an alloy it also counts how the atoms share the space.", "Our own script averages the atoms' charges, and gives any maximum of the density on a bond between two like atoms of a non-metal or metalloid to those atoms.", "The values leave out spin–orbit coupling.", "The remaining notes are on the crystal's structure and ground state.", "Nearly all the compounds of Fr from which the hull is built are copies of like elements' compounds, so a missing competing phase is likelier than usual.", "Where the moments lie on non-metals, the gap in r²SCAN can be far narrower than a hybrid functional's.", "With spin–orbit coupling a gap in r²SCAN is usually too narrow, so it needn't be nearer the real one than the gap without.", "r²SCAN can choose the wrong magnetic order, or give one to a crystal that really has none."], "caution": "The crystal's structure or ground state is in some doubt; see the notes after the results.", "values": {"mean_charges_e": {"Fr": 0.95, "Th": 3.04, "F": -0.71}, "charges_of_unlike_sites_e": {"F1": -0.44, "F2": -0.81, "F3": -0.81, "F4": -0.64}, "mean_basin_volumes_Å3": {"Fr": 38.6, "Th": 16.2, "F": 15.4}}, "structure": {"cell": {"a": 15.081, "b": 7.552, "c": 8.33, "beta": 121.86}, "sites": [["Fr", "8f", 0.1811, 0.0374, 0.1566], ["Th", "4e", 0, 0.5007, 0.25], ["F", "4e", 0, 0.1779, 0.25], ["F", "8f", 0.0764, 0.3968, 0.0716], ["F", "8f", 0.1169, 0.2864, 0.8023], ["F", "8f", 0.1494, 0.3215, 0.446]], "relaxed_in": "r²SCAN", "starting_structure": "a guess, made by putting other elements into another crystal's structure, with its cell estimated from like compounds, by learned potentials and a fit to DFT's volumes"}, "ground_state": {"method": "r²SCAN", "program": "our DFT code", "energy_above_hull_meV_per_atom": 15, "magnetic_order": "ferromagnetic", "kind_of_order_is_decided_in_this_method": false}, "notes_on_the_results": {"notes": ["The remaining notes are on the crystal's structure and ground state.", "The crystal's relaxation moved far from the starting structure.", "The magnetic order is undecided, since the lowest states are too close to rank with confidence."]}, "run_times": {"this_property": ["Our DFT code, r²SCAN single point with Bader charges (20 atoms, 120 k-points, spin-polarised): 52 s on 16 vCPUs (Intel Xeon)."]}}